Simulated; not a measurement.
{"material": "I4₁/a NbO₂(100) on Pnma SrZnO₂(001)", "family": "junctions of semiconductors and insulators", "design": {"substrate": "SrZnO2", "film": "NbO2", "fit": 1}, "method": "One abrupt interface between two stoichiometric slabs in vacuum, at 0 K, with the film strained to the substrate. Indices are on the axes of each space group's standard setting. Each crystal was relaxed beforehand in r²SCAN+rVV10 in VASP. The learned potential PET-MAD ranked its faces and endings, and with D3 chose the arrangement, and but for magnetic metals and some other magnets set the film's thinning and inner displacements and each slab's far face, which DFT holds as they are. r²SCAN+rVV10 in our DFT code (PAW, 480 eV, dipole correction) relaxed up to 6 Å on each side of the interface, and the same atoms of each slab alone, for up to three pairs of endings. The values are those of the pair with the highest work of separation less the cost of its two cuts, which is the potential's less what the bare slabs gain in DFT. Band edges are those of the unstrained bulk crystals in HSE06, plus any spin–orbit shift from r²SCAN in VASP, lined up by the atoms' potentials in each slab's middle, and followed to the interface along any field there.", "check_against_measurements": {"summary": "The valence offsets were compared with published measurements on 103 pairs, whatever face was measured, and the conduction offsets on 40, many of them derived from measured gaps. They were 0.91 and 0.93 eV off (root mean square). Half of the valence offsets were within 0.38 eV, but 19 missed by over 1 eV, and the worst by 3.9 eV. Sorted afterwards, those with a face that is said to be made neutral by a partly filled plane, or with a warning of a field, did no better than predicting no change, and those with a gap of over 6 eV were about 1.2 eV off. The work and the dipole are unchecked. About a fifth of the library was added after this comparison: most of its magnets, ordered alloys and semimetals, every crystal of over 24 atoms, and those with Pr, Nd or a noble gas.", "properties": {"valence offset": {"bar": "missed, with a mean error in a change of 0.92 eV, against a bar of 0.35 and 1.76 for predicting no change", "least_change_taken_as_resolved": "0.95 eV"}, "conduction offset": {"bar": "missed, with a mean error in a change of 0.70 eV, against a bar of 0.35 and 1.42 for predicting no change", "least_change_taken_as_resolved": "0.95 eV"}}}, "known_limit": "Our DFT code often warns that a k-mesh, which is shifted off Γ, lacks the crystal's symmetry. For 107 bulk crystals with that warning, the HSE06 gaps were within 0.1 eV of VASP's. Its effect on the slabs is untested.", "warnings": ["Only those faces of NbO₂ that have small cells were tried, so it may have one of lower energy.", "Nothing tests how far the two crystals would react in time, or whether this interface could be grown. Other faces, endings or oxygen contents can give very different values."], "caution": "Some of these results are doubtful; see the notes after them.", "substrate": {"formula": "SrZnO2", "space_group": "Pnma", "lattice_lengths_A": [5.791, 3.333, 11.318], "face": "(001)", "cells_in_the_ending": 1, "outer_planes_before_relaxing": "O, SrZn at 1.0 Å, O₂ at 2.4 Å", "on_the_relaxed_bare_face": "each element's outermost atom lies at a depth of 0.0 Å for O, 0.7 Å for Zn and 1.0 Å for Sr", "hse06_gap_eV": 3.86, "r2scan_rvv10_gap_without_spin_orbit_coupling_eV": 2.74, "spin_orbit_coupling_included": true, "bare_ionisation_energy_eV": 6.43, "bare_electron_affinity_eV": 2.57}, "film": {"formula": "NbO2", "space_group": "I4_1/a", "lattice_lengths_A": [13.685, 13.685, 5.986], "face": "(100)", "cells_in_the_ending": 1, "outer_planes_before_relaxing": "O₄, Nb₈O₈ at 1.5 Å, O₄ at 3.0 Å", "on_the_relaxed_bare_face": "each element's outermost atom lies at a depth of 0.0 Å for O and 1.1 Å for Nb", "note": "The lattice lengths are the unstrained crystal's, and the bare levels the strained film's.", "hse06_gap_eV": 1.52, "r2scan_rvv10_gap_without_spin_orbit_coupling_eV": 0.72, "spin_orbit_coupling_included": true, "bare_ionisation_energy_eV": 5.45, "bare_electron_affinity_eV": 3.93}, "fit": "1 cell of NbO₂(100) on 4 of SrZnO₂(001), with [001] along [100], in 77.2 Å² and 320 atoms; the film is strained by −2.6% and −3.2% in the plane and +2.0% along its normal", "values": {"valence_offset_eV": 1.97, "conduction_offset_eV": -0.37, "work_of_separation_J_per_m2": 2.36, "shortest_distance_across_A": 1.88, "interface_dipole_eV": 0.98, "alignment": "straddling (type I), with the lower conduction edge in NbO₂ and the higher valence edge in NbO₂"}, "standard_errors": {}, "definitions": {"valence_offset_eV": "The film's valence edge less the substrate's.", "conduction_offset_eV": "The film's conduction edge less the substrate's.", "work_of_separation_J_per_m2": "The energy to part the interface into two relaxed slabs, with the film still strained.", "shortest_distance_across_A": "The shortest distance between an atom of the substrate and one of the film.", "interface_dipole_eV": "How far joining raises the film's levels against the substrate's, from where a common vacuum level puts them."}, "search": ["the learned potential PET-MAD, with D3's dispersion, relaxed 32 placings of 2 pairs of endings, and has a work of separation of 2.44 J/m² for this one", "SrZnO₂ ends, before relaxing and in one cell of its face, in O, SrZn at 1.0 Å, O₂ at 2.4 Å", "NbO₂ ends, before relaxing and in one cell of its face, in O₄, Nb₈O₈ at 1.5 Å, O₄ at 3.0 Å"], "other_endings": ["in the same DFT with NbO₂ ending in another arrangement of the same planes, which ranks 0.53 J/m² behind: valence offset +2.16 eV, conduction offset −0.18 eV, dipole +0.87 eV and work of separation 1.73 J/m², with a bare ionisation energy of 5.14 eV for NbO₂ and Nb–O nearest across (its joined cell's furthest atom, of O, moved 2.00 Å; less sure, for next to no gap in the joined cell, states deep in a bare slab's gap, a rearranged joined cell and the start of a reaction or of mixing)"], "bonding": "shortest distance across 1.88 Å (Nb–O, the film's atom first); contacts within 1.17 times their covalent radii and 0.7 Å of both atoms' shortest: Nb–O 5.2 per nm² at 1.88–1.95 Å, O–Zn 5.2 per nm² at 2.02–2.05 Å, O–Sr 10.4 per nm² at 2.64–2.91 Å", "structure": {"cell_A": [[0.0, 5.791, 0.0], [-13.332, 0.0, 0.0], [0.0, 0.0, 64.0]], "symbols": "O Zn Sr O O Sr Zn O O Zn Sr O O Sr Zn O O Zn Sr O O Sr Zn O O Zn Sr O O Sr Zn O O Zn Sr O O Sr Zn O O Zn Sr O O Sr Zn O O Zn Sr O O Sr Zn O O Zn Sr O O Sr Zn O O Zn Sr O O Sr Zn O O Zn Sr O O Sr Zn O O Zn Sr O O Sr Zn O O Zn Sr O O Sr Zn O O Zn Sr O O Sr Zn O O Zn Sr O O Sr Zn O O Zn Sr O O Sr Zn O O Zn Sr O O Sr Zn O O O O O Nb Nb O O O O Nb Nb O O Nb Nb O O Nb Nb O O O O O O O O Nb Nb O O Nb Nb O O Nb Nb O O O O Nb Nb O O O O O O O O Nb Nb O O O O Nb Nb O O Nb Nb O O Nb Nb O O O O O O O O Nb Nb Nb Nb O O O O Nb Nb O O O O Nb Nb O O O O O O O O Nb Nb O O O O Nb Nb O O Nb Nb O O Nb Nb O O O O O O O O Nb Nb O O Nb Nb O O Nb Nb O O O O Nb Nb O O O O O O O O Nb Nb O O O O Nb Nb O O Nb Nb O O Nb Nb O O O O O O O O Nb Nb O O Nb Nb O O Nb Nb O O O O Nb Nb O O O O", "substrate_atoms": 128, "positions_from_the_learned_potential_A": [[-7.5, 4.41, 7.21], [-9.16, 3.94, 7.91], [-7.5, 0.88, 8.17], [-9.17, 2.44, 9.21], [-9.17, 5.42, 9.54], [-7.5, 3.9, 10.65], [-9.16, 1.1, 10.78], [-7.5, 1.49, 11.75], [-9.17, 4.29, 12.64], [-7.5, 4.61, 13.66], [-9.17, 1.78, 13.67], [-7.5, 0.29, 14.93], [-7.5, 3.19, 15.1], [-9.17, 4.68, 16.35], [-7.5, 1.71, 16.37], [-9.17, 1.39, 17.38], [-7.5, 4.4, 18.3], [-9.17, 4.08, 19.32], [-7.5, 1.11, 19.33], [-9.17, 2.61, 20.58], [-9.17, 5.5, 20.76], [-7.5, 4.01, 22.01], [-9.17, 1.18, 22.03], [-7.5, 1.5, 23.04], [-9.14, 4.32, 24.0], [-7.5, 4.63, 25.04], [-9.16, 1.77, 24.95], [-7.52, 0.31, 26.37], [-7.52, 3.15, 26.48], [-9.19, 4.64, 27.77], [-7.53, 1.75, 27.82], [-10.91, 0.31, 28.98], [-4.17, 4.41, 7.21], [-5.83, 3.94, 7.91], [-4.17, 0.88, 8.17], [-5.83, 2.44, 9.21], [-5.83, 5.42, 9.54], [-4.17, 3.9, 10.65], [-5.83, 1.1, 10.78], [-4.16, 1.49, 11.75], [-5.83, 4.29, 12.64], [-4.17, 4.61, 13.66], [-5.83, 1.78, 13.67], [-4.17, 0.29, 14.93], [-4.17, 3.19, 15.1], [-5.83, 4.68, 16.35], [-4.17, 1.71, 16.37], [-5.83, 1.39, 17.38], [-4.17, 4.4, 18.3], [-5.83, 4.08, 19.32], [-4.17, 1.11, 19.33], [-5.83, 2.61, 20.58], [-5.83, 5.5, 20.76], [-4.17, 4.01, 22.01], [-5.83, 1.18, 22.03], [-4.17, 1.5, 23.04], [-5.87, 4.31, 24.01], [-4.17, 4.57, 24.98], [-5.85, 1.76, 24.96], [-4.2, 0.25, 26.25], [-4.14, 3.08, 26.28], [-5.87, 4.62, 27.8], [-4.17, 1.64, 27.61], [-4.27, 3.09, 28.89], [-0.83, 4.41, 7.21], [-2.5, 3.94, 7.91], [-0.83, 0.88, 8.17], [-2.5, 2.44, 9.21], [-2.5, 5.42, 9.54], [-0.83, 3.9, 10.65], [-2.5, 1.1, 10.78], [-0.83, 1.49, 11.75], [-2.5, 4.29, 12.64], [-0.83, 4.61, 13.66], [-2.5, 1.78, 13.67], [-0.83, 0.29, 14.93], [-0.83, 3.19, 15.1], [-2.5, 4.68, 16.35], [-0.83, 1.71, 16.37], [-2.5, 1.39, 17.38], [-0.83, 4.4, 18.3], [-2.5, 4.08, 19.32], [-0.83, 1.11, 19.33], [-2.5, 2.61, 20.58], [-2.5, 5.5, 20.76], [-0.83, 4.01, 22.01], [-2.5, 1.18, 22.03], [-0.83, 1.5, 23.04], [-2.48, 4.35, 23.99], [-0.84, 4.61, 25.04], [-2.49, 1.73, 24.96], [-0.83, 0.28, 26.38], [-0.83, 3.12, 26.43], [-2.5, 4.55, 27.8], [-0.79, 1.71, 27.79], [-4.12, 0.28, 29.0], [-10.83, 4.41, 7.21], [-12.5, 3.94, 7.91], [-10.83, 0.88, 8.17], [-12.5, 2.44, 9.21], [-12.5, 5.42, 9.54], [-10.83, 3.9, 10.65], [-12.5, 1.1, 10.78], [-10.83, 1.49, 11.75], [-12.5, 4.29, 12.64], [-10.83, 4.61, 13.66], [-12.5, 1.78, 13.67], [-10.83, 0.29, 14.93], [-10.83, 3.19, 15.1], [-12.5, 4.68, 16.35], [-10.83, 1.71, 16.37], [-12.5, 1.39, 17.38], [-10.83, 4.4, 18.3], [-12.5, 4.08, 19.32], [-10.83, 1.11, 19.33], [-12.5, 2.61, 20.58], [-12.5, 5.5, 20.76], [-10.83, 4.01, 22.01], [-12.5, 1.18, 22.03], [-10.83, 1.5, 23.04], [-12.53, 4.34, 23.98], [-10.84, 4.59, 24.96], [-12.52, 1.75, 24.94], [-10.82, 0.26, 26.23], [-10.86, 3.1, 26.27], [-12.5, 4.57, 27.79], [-10.85, 1.67, 27.59], [-10.77, 3.14, 28.89], [-4.16, 0.34, 56.77], [-10.83, 0.2, 56.79], [-4.17, 3.13, 56.74], [-10.82, 3.2, 56.75], [-0.83, 3.21, 55.24], [-7.5, 3.15, 55.24], [-8.81, 1.69, 55.73], [-2.15, 4.66, 55.74], [-12.82, 4.66, 55.68], [-6.16, 1.69, 55.67], [-4.2, 4.65, 55.67], [-10.87, 1.67, 55.69], [-12.89, 1.69, 55.74], [-6.22, 4.66, 55.74], [-4.14, 1.74, 55.36], [-10.81, 4.59, 55.37], [-8.81, 4.66, 55.64], [-2.15, 1.69, 55.63], [-7.5, 0.31, 55.06], [-0.83, 0.25, 55.06], [-4.18, 3.23, 54.04], [-10.85, 3.12, 54.05], [-4.18, 0.24, 54.1], [-10.84, 0.31, 54.12], [-0.84, 3.15, 53.38], [-7.49, 3.18, 53.39], [-0.84, 0.26, 53.24], [-7.5, 0.27, 53.24], [-10.85, 3.01, 51.85], [-4.17, 3.33, 51.85], [-9.55, 4.64, 52.0], [-2.88, 1.69, 51.99], [-0.94, 1.87, 51.8], [-7.61, 4.46, 51.8], [-5.46, 1.69, 51.98], [-12.13, 4.66, 51.99], [-0.73, 4.44, 51.8], [-7.4, 1.88, 51.8], [-5.67, 4.73, 51.94], [-12.33, 1.59, 51.96], [-9.35, 1.63, 51.98], [-2.68, 4.72, 51.95], [-4.17, 0.17, 51.58], [-10.83, 0.37, 51.59], [-0.84, 0.26, 50.45], [-7.51, 0.27, 50.45], [-0.83, 3.14, 50.28], [-7.53, 3.19, 50.28], [-10.84, 3.21, 49.86], [-4.14, 3.14, 49.85], [-10.83, 0.28, 49.69], [-4.17, 0.28, 49.68], [-7.48, 0.41, 48.55], [-0.83, 0.16, 48.55], [-2.34, 4.7, 48.33], [-9.01, 1.63, 48.35], [-5.99, 1.68, 48.34], [-12.64, 4.72, 48.33], [-10.94, 1.9, 48.26], [-4.29, 4.44, 48.26], [-6.19, 4.63, 48.34], [-12.84, 1.71, 48.34], [-10.7, 4.46, 48.26], [-4.03, 1.87, 48.26], [-2.13, 1.72, 48.33], [-8.81, 4.66, 48.35], [-0.81, 3.34, 48.25], [-7.52, 3.03, 48.24], [-10.81, 0.29, 46.84], [-4.19, 0.27, 46.85], [-10.83, 3.2, 46.71], [-4.15, 3.15, 46.71], [-7.5, 0.25, 46.44], [-0.84, 0.3, 46.44], [-7.53, 3.15, 46.31], [-0.83, 3.17, 46.31], [-4.2, 0.1, 44.91], [-10.82, 0.41, 44.91], [-7.62, 4.77, 44.89], [-0.97, 1.57, 44.89], [-2.87, 1.72, 44.83], [-9.52, 4.58, 44.81], [-12.15, 4.59, 44.81], [-5.49, 1.74, 44.82], [-7.39, 1.54, 44.89], [-0.71, 4.79, 44.9], [-12.35, 1.78, 44.81], [-5.69, 4.5, 44.82], [-2.66, 4.55, 44.83], [-9.33, 1.8, 44.81], [-10.85, 3.03, 44.6], [-4.16, 3.28, 44.6], [-7.5, 3.16, 43.47], [-0.84, 3.16, 43.47], [-7.49, 0.24, 43.3], [-0.87, 0.29, 43.3], [-4.17, 0.31, 42.88], [-10.8, 0.25, 42.87], [-4.16, 3.17, 42.71], [-10.83, 3.17, 42.7], [-0.82, 3.31, 41.57], [-7.5, 3.06, 41.57], [-9.01, 1.81, 41.35], [-2.34, 4.53, 41.37], [-12.65, 4.58, 41.36], [-5.98, 1.82, 41.35], [-4.27, 4.79, 41.28], [-10.95, 1.55, 41.27], [-12.85, 1.74, 41.36], [-6.17, 4.61, 41.35], [-4.04, 1.57, 41.28], [-10.69, 4.77, 41.28], [-8.79, 4.62, 41.35], [-2.14, 1.77, 41.36], [-7.48, 0.45, 41.27], [-0.86, 0.13, 41.26], [-4.15, 3.18, 39.86], [-10.85, 3.16, 39.87], [-4.16, 0.3, 39.73], [-10.82, 0.25, 39.73], [-0.83, 3.14, 39.46], [-7.5, 3.19, 39.46], [-0.86, 0.25, 39.33], [-7.5, 0.28, 39.33], [-10.87, 3.0, 37.92], [-4.16, 3.31, 37.93], [-9.54, 4.61, 37.85], [-2.86, 1.68, 37.83], [-0.96, 1.87, 37.91], [-7.64, 4.46, 37.91], [-5.48, 1.7, 37.83], [-12.16, 4.64, 37.84], [-0.73, 4.44, 37.91], [-7.38, 1.89, 37.91], [-5.68, 4.67, 37.83], [-12.35, 1.6, 37.84], [-9.33, 1.65, 37.85], [-2.66, 4.7, 37.83], [-4.18, 0.13, 37.61], [-10.83, 0.38, 37.62], [-0.84, 0.26, 36.49], [-7.51, 0.27, 36.49], [-0.83, 3.14, 36.32], [-7.53, 3.19, 36.32], [-10.84, 3.21, 35.89], [-4.14, 3.14, 35.89], [-10.83, 0.28, 35.72], [-4.17, 0.28, 35.72], [-7.48, 0.39, 34.57], [-0.82, 0.14, 34.58], [-2.33, 4.68, 34.43], [-9.01, 1.62, 34.38], [-5.98, 1.65, 34.37], [-12.65, 4.67, 34.41], [-10.94, 1.89, 34.3], [-4.27, 4.46, 34.31], [-6.17, 4.61, 34.42], [-12.84, 1.7, 34.37], [-10.69, 4.49, 34.32], [-4.02, 1.86, 34.31], [-2.12, 1.69, 34.38], [-8.79, 4.63, 34.42], [-0.83, 3.32, 34.28], [-7.5, 3.0, 34.3], [-10.86, 0.26, 32.91], [-4.11, 0.24, 32.9], [-10.79, 3.25, 32.78], [-4.17, 3.15, 32.78], [-7.5, 0.22, 32.48], [-0.85, 0.25, 32.46], [-7.52, 3.19, 32.35], [-0.87, 3.2, 32.35], [-4.12, 0.11, 30.91], [-10.89, 0.4, 30.91], [-2.84, 1.76, 30.98], [-9.52, 4.62, 30.8], [-7.63, 4.73, 30.93], [-0.96, 1.56, 30.86], [-12.19, 4.54, 30.77], [-5.5, 1.67, 30.99], [-7.38, 1.56, 30.9], [-0.73, 4.76, 30.93], [-12.36, 1.82, 31.02], [-5.67, 4.59, 30.81], [-2.64, 4.47, 30.72], [-9.34, 1.7, 30.98], [-10.82, 2.99, 30.76], [-4.2, 3.26, 30.75], [-7.51, 3.11, 29.44], [-0.82, 3.03, 29.34], [-7.5, 0.32, 29.24], [-0.84, 0.27, 29.26]], "relaxed_positions_A": [[-7.5, 4.41, 7.21], [-9.16, 3.94, 7.91], [-7.5, 0.88, 8.17], [-9.17, 2.44, 9.21], [-9.17, 5.42, 9.54], [-7.5, 3.9, 10.65], [-9.16, 1.1, 10.78], [-7.5, 1.49, 11.75], [-9.17, 4.29, 12.64], [-7.5, 4.61, 13.66], [-9.17, 1.78, 13.67], [-7.5, 0.29, 14.93], [-7.5, 3.19, 15.1], [-9.17, 4.68, 16.35], [-7.5, 1.71, 16.37], [-9.17, 1.39, 17.38], [-7.5, 4.4, 18.3], [-9.17, 4.08, 19.32], [-7.5, 1.11, 19.33], [-9.17, 2.61, 20.58], [-9.17, 5.5, 20.76], [-7.5, 4.01, 22.01], [-9.17, 1.18, 22.03], [-7.5, 1.5, 23.04], [-9.14, 4.31, 23.98], [-7.5, 4.59, 25.05], [-9.16, 1.74, 24.96], [-7.5, 0.29, 26.37], [-7.5, 3.12, 26.45], [-9.17, 4.59, 27.83], [-7.53, 1.71, 27.8], [-10.85, 0.31, 28.98], [-4.17, 4.41, 7.21], [-5.83, 3.94, 7.91], [-4.17, 0.88, 8.17], [-5.83, 2.44, 9.21], [-5.83, 5.42, 9.54], [-4.17, 3.9, 10.65], [-5.83, 1.1, 10.78], [-4.16, 1.49, 11.75], [-5.83, 4.29, 12.64], [-4.17, 4.61, 13.66], [-5.83, 1.78, 13.67], [-4.17, 0.29, 14.93], [-4.17, 3.19, 15.1], [-5.83, 4.68, 16.35], [-4.17, 1.71, 16.37], [-5.83, 1.39, 17.38], [-4.17, 4.4, 18.3], [-5.83, 4.08, 19.32], [-4.17, 1.11, 19.33], [-5.83, 2.61, 20.58], [-5.83, 5.5, 20.76], [-4.17, 4.01, 22.01], [-5.83, 1.18, 22.03], [-4.17, 1.5, 23.04], [-5.86, 4.31, 23.98], [-4.17, 4.55, 24.99], [-5.84, 1.73, 24.96], [-4.18, 0.23, 26.24], [-4.15, 3.05, 26.27], [-5.85, 4.58, 27.83], [-4.16, 1.62, 27.62], [-4.2, 3.07, 28.88], [-0.83, 4.41, 7.21], [-2.5, 3.94, 7.91], [-0.83, 0.88, 8.17], [-2.5, 2.44, 9.21], [-2.5, 5.42, 9.54], [-0.83, 3.9, 10.65], [-2.5, 1.1, 10.78], [-0.83, 1.49, 11.75], [-2.5, 4.29, 12.64], [-0.83, 4.61, 13.66], [-2.5, 1.78, 13.67], [-0.83, 0.29, 14.93], [-0.83, 3.19, 15.1], [-2.5, 4.68, 16.35], [-0.83, 1.71, 16.37], [-2.5, 1.39, 17.38], [-0.83, 4.4, 18.3], [-2.5, 4.08, 19.32], [-0.83, 1.11, 19.33], [-2.5, 2.61, 20.58], [-2.5, 5.5, 20.76], [-0.83, 4.01, 22.01], [-2.5, 1.18, 22.03], [-0.83, 1.5, 23.04], [-2.48, 4.32, 23.97], [-0.83, 4.58, 25.05], [-2.49, 1.71, 24.96], [-0.83, 0.27, 26.37], [-0.83, 3.1, 26.42], [-2.49, 4.54, 27.83], [-0.81, 1.7, 27.79], [-4.14, 0.27, 29.0], [-10.83, 4.41, 7.21], [-12.5, 3.94, 7.91], [-10.83, 0.88, 8.17], [-12.5, 2.44, 9.21], [-12.5, 5.42, 9.54], [-10.83, 3.9, 10.65], [-12.5, 1.1, 10.78], [-10.83, 1.49, 11.75], [-12.5, 4.29, 12.64], [-10.83, 4.61, 13.66], [-12.5, 1.78, 13.67], [-10.83, 0.29, 14.93], [-10.83, 3.19, 15.1], [-12.5, 4.68, 16.35], [-10.83, 1.71, 16.37], [-12.5, 1.39, 17.38], [-10.83, 4.4, 18.3], [-12.5, 4.08, 19.32], [-10.83, 1.11, 19.33], [-12.5, 2.61, 20.58], [-12.5, 5.5, 20.76], [-10.83, 4.01, 22.01], [-12.5, 1.18, 22.03], [-10.83, 1.5, 23.04], [-12.52, 4.31, 23.97], [-10.83, 4.56, 24.98], [-12.51, 1.72, 24.95], [-10.82, 0.25, 26.22], [-10.84, 3.07, 26.26], [-12.5, 4.56, 27.82], [-10.84, 1.65, 27.6], [-10.8, 3.1, 28.89], [-4.17, 0.34, 56.78], [-10.84, 0.2, 56.8], [-4.17, 3.13, 56.76], [-10.83, 3.2, 56.77], [-0.84, 3.21, 55.25], [-7.51, 3.15, 55.26], [-8.82, 1.69, 55.74], [-2.15, 4.66, 55.75], [-12.82, 4.66, 55.69], [-6.16, 1.69, 55.68], [-4.2, 4.65, 55.69], [-10.87, 1.67, 55.7], [-12.89, 1.69, 55.75], [-6.23, 4.66, 55.75], [-4.15, 1.74, 55.38], [-10.81, 4.59, 55.39], [-8.82, 4.66, 55.66], [-2.16, 1.69, 55.64], [-7.5, 0.31, 55.07], [-0.84, 0.25, 55.07], [-4.18, 3.23, 54.06], [-10.86, 3.12, 54.06], [-4.18, 0.24, 54.12], [-10.84, 0.31, 54.14], [-0.84, 3.15, 53.4], [-7.49, 3.18, 53.4], [-0.84, 0.26, 53.25], [-7.5, 0.27, 53.25], [-10.86, 3.01, 51.86], [-4.18, 3.33, 51.86], [-9.56, 4.64, 52.02], [-2.89, 1.69, 52.0], [-0.95, 1.87, 51.81], [-7.62, 4.46, 51.81], [-5.47, 1.69, 51.99], [-12.13, 4.66, 52.0], [-0.73, 4.44, 51.81], [-7.4, 1.88, 51.81], [-5.67, 4.73, 51.95], [-12.33, 1.59, 51.98], [-9.36, 1.63, 51.99], [-2.68, 4.72, 51.97], [-4.17, 0.17, 51.6], [-10.84, 0.37, 51.6], [-0.84, 0.26, 50.46], [-7.51, 0.27, 50.47], [-0.83, 3.13, 50.29], [-7.54, 3.19, 50.3], [-10.84, 3.2, 49.87], [-4.14, 3.14, 49.87], [-10.83, 0.28, 49.7], [-4.17, 0.28, 49.69], [-7.49, 0.41, 48.57], [-0.84, 0.16, 48.56], [-2.35, 4.7, 48.34], [-9.01, 1.63, 48.36], [-5.99, 1.68, 48.36], [-12.65, 4.72, 48.35], [-10.94, 1.9, 48.27], [-4.29, 4.44, 48.27], [-6.19, 4.63, 48.36], [-12.84, 1.71, 48.35], [-10.71, 4.46, 48.27], [-4.03, 1.87, 48.27], [-2.13, 1.72, 48.34], [-8.81, 4.66, 48.36], [-0.82, 3.34, 48.26], [-7.53, 3.03, 48.26], [-10.82, 0.29, 46.86], [-4.19, 0.27, 46.86], [-10.83, 3.2, 46.72], [-4.16, 3.15, 46.73], [-7.51, 0.25, 46.46], [-0.84, 0.29, 46.45], [-7.53, 3.15, 46.32], [-0.84, 3.17, 46.32], [-4.21, 0.1, 44.92], [-10.83, 0.41, 44.92], [-7.63, 4.77, 44.91], [-0.98, 1.56, 44.91], [-2.88, 1.72, 44.85], [-9.53, 4.58, 44.82], [-12.15, 4.59, 44.82], [-5.5, 1.74, 44.83], [-7.4, 1.54, 44.91], [-0.72, 4.79, 44.91], [-12.35, 1.78, 44.82], [-5.69, 4.5, 44.83], [-2.67, 4.55, 44.85], [-9.33, 1.8, 44.82], [-10.85, 3.02, 44.61], [-4.17, 3.28, 44.61], [-7.51, 3.16, 43.48], [-0.85, 3.16, 43.48], [-7.5, 0.24, 43.31], [-0.87, 0.29, 43.32], [-4.18, 0.31, 42.89], [-10.81, 0.25, 42.89], [-4.17, 3.17, 42.72], [-10.84, 3.17, 42.71], [-0.82, 3.31, 41.59], [-7.5, 3.06, 41.58], [-9.02, 1.81, 41.36], [-2.34, 4.53, 41.38], [-12.66, 4.58, 41.38], [-5.98, 1.82, 41.37], [-4.28, 4.79, 41.29], [-10.96, 1.54, 41.29], [-12.86, 1.74, 41.38], [-6.18, 4.61, 41.37], [-4.04, 1.57, 41.29], [-10.7, 4.77, 41.29], [-8.8, 4.62, 41.36], [-2.15, 1.77, 41.38], [-7.48, 0.45, 41.28], [-0.86, 0.13, 41.27], [-4.15, 3.18, 39.88], [-10.86, 3.16, 39.88], [-4.17, 0.3, 39.74], [-10.83, 0.25, 39.75], [-0.84, 3.14, 39.48], [-7.51, 3.19, 39.47], [-0.86, 0.25, 39.34], [-7.5, 0.27, 39.34], [-10.87, 3.0, 37.94], [-4.16, 3.31, 37.94], [-9.54, 4.61, 37.87], [-2.86, 1.68, 37.84], [-0.96, 1.87, 37.93], [-7.64, 4.46, 37.93], [-5.49, 1.7, 37.84], [-12.16, 4.64, 37.85], [-0.73, 4.44, 37.93], [-7.38, 1.89, 37.93], [-5.69, 4.67, 37.84], [-12.36, 1.6, 37.85], [-9.33, 1.65, 37.86], [-2.67, 4.7, 37.84], [-4.19, 0.13, 37.63], [-10.83, 0.38, 37.63], [-0.84, 0.26, 36.5], [-7.51, 0.27, 36.5], [-0.83, 3.13, 36.33], [-7.54, 3.19, 36.34], [-10.84, 3.2, 35.91], [-4.14, 3.14, 35.9], [-10.83, 0.28, 35.74], [-4.17, 0.28, 35.73], [-7.5, 0.39, 34.6], [-0.83, 0.14, 34.61], [-2.33, 4.69, 34.43], [-9.0, 1.62, 34.33], [-6.0, 1.64, 34.34], [-12.67, 4.66, 34.41], [-10.94, 1.89, 34.32], [-4.27, 4.46, 34.33], [-6.18, 4.62, 34.43], [-12.85, 1.69, 34.34], [-10.71, 4.48, 34.32], [-4.05, 1.87, 34.32], [-2.14, 1.67, 34.34], [-8.8, 4.63, 34.39], [-0.84, 3.29, 34.27], [-7.5, 3.02, 34.29], [-10.87, 0.24, 32.91], [-4.15, 0.23, 32.9], [-10.82, 3.23, 32.78], [-4.19, 3.18, 32.78], [-7.48, 0.2, 32.46], [-0.84, 0.21, 32.46], [-7.46, 3.2, 32.35], [-0.88, 3.18, 32.35], [-4.14, 0.1, 30.93], [-10.85, 0.33, 30.93], [-2.83, 1.71, 30.99], [-9.48, 4.56, 30.72], [-7.59, 4.7, 30.94], [-0.92, 1.52, 30.87], [-12.19, 4.52, 30.72], [-5.5, 1.67, 31.01], [-7.41, 1.54, 30.87], [-0.75, 4.71, 30.92], [-12.33, 1.75, 31.05], [-5.68, 4.53, 30.64], [-2.65, 4.46, 30.64], [-9.34, 1.7, 31.08], [-10.82, 2.97, 30.76], [-4.18, 3.2, 30.76], [-7.54, 3.02, 29.37], [-0.8, 3.0, 29.33], [-7.52, 0.29, 29.27], [-0.82, 0.25, 29.25]], "largest_force_eV_per_A": 0.058}, "notes_on_the_results": {"warnings": ["In the slab of NbO₂, the elements' potentials have shifted from the bulk's by amounts that differ by 0.46 eV, and their mean places its edges.", "Alone, the slab of NbO₂ has states deep in its gap, as a face that isn't fully reconstructed does. Its bare levels, the dipole and the work may therefore be far from a real surface's, and so may the line-up where the crystals hardly bond.", "The joined cell has next to no gap in r²SCAN, so the offsets depend on how the states there are filled.", "The joined cell has rearranged, moving an atom of O in SrZnO₂ by 2.4 Å, and another search could end elsewhere.", "The crystals have begun to react or mix, and the values include that. These atoms have lost at least half of their shortest bonds to their own crystal, and are bonded to the other: 2 Zn of SrZnO₂ (from O to O) and 4 O of SrZnO₂ (from Zn to Nb)."]}, "run_times": ["structure search with the learned potential PET-MAD and D3 (320 atoms): 1,452 s on 16 vCPUs (AMD EPYC).", "r²SCAN+rVV10 potentials and edges of a bulk crystal in our DFT code, 2 runs (16 to 48 atoms): 10 to 22 s each on 16 vCPUs (AMD EPYC, Intel Xeon).", "HSE06 band edges of a bulk crystal in our DFT code (16 atoms): 8 s on 16 vCPUs (AMD EPYC).", "HSE06 band edges of a bulk crystal in our DFT code (48 atoms): 22 s on 60 vCPUs (AMD EPYC).", "r²SCAN+rVV10 relaxation of a slab in our DFT code, 3 runs (320 atoms): 1,503 to 3,980 s each on 60 vCPUs (AMD EPYC, Intel Xeon).", "r²SCAN+rVV10 single point of a slab in our DFT code, 2 runs (320 atoms): 434 to 450 s each on 60 vCPUs (Intel Xeon).", "r²SCAN+rVV10 relaxation of a slab in our DFT code, 3 runs (128 to 192 atoms): 195 to 2,102 s each on 16 vCPUs (AMD EPYC).", "r²SCAN+rVV10 single point of a slab in our DFT code, 3 runs (128 to 192 atoms): 85 to 262 s each on 16 vCPUs (AMD EPYC, Intel Xeon)."]}